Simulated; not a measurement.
{"series": "Diffusion of Fe along interfaces of Ru (hcp)", "what_changes": "the liner or cap", "about": "These values are gathered from the members' own records, and the series may have further members that aren't given here. A pair of members is compared in the methods that have both. The methods disagree on it if two put it in opposite orders, each by more than any stated margin, and it's otherwise too close to tell if one is within that margin. Signs are counted likewise. A percentage is null where the mean size is within the margin. Agreement between methods doesn't show that they're right.", "quantities": [{"quantity": "activation energy in the easiest direction, in eV", "methods_and_checks": ["r²SCAN forms and saddles in the DFT code, from a learned potential's search, with the other methods as single points on those structures, scaled to their own lattices. They're at 0 K, with one defect in a small periodic cell. Each activation energy counts from the lowest state in its own cell, so an interface that binds the mover can have a higher one than the crystal and still carry more. H, B, C, N and O were made to travel only as interstitials. Guests weren't tried inside the liner or cap. This sort missed its lab check, of activation energies along wires' interfaces. Differences between liners or caps were off by 0.39 eV, or 128% of their measured size. Real liners and caps are often amorphous, and ours are crystals."], "members": [{"member": "coincidence interface of Ru(0001) with Ti-terminated TiN(111)", "r²SCAN": 3.98, "PBEsol": 4.5, "RPBE": 3.86}, {"member": "coincidence interface of Ru(0001) with β-Si3N4(0001)", "r²SCAN": 2.55, "RPBE": 2.41}], "agreement": {"margin": 0.05, "RPBE against r²SCAN": {"on_each_member's_sign": {"agree": 2, "disagree": 0}, "on_each_pair's_order": {"agree": 1, "disagree": 0}, "mean_difference": -0.13, "mean_absolute_difference_as_percent_of_the_mean_size": 4.0, "mean_absolute_difference_in_changes_between_members_as_percent_of_their_mean_size": 1.4}}}]}